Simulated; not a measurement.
{"formula": "SrP15", "space_group": "P-1", "property": "orbital make-up of the electronic states", "method": {"name": "r²SCAN+rVV10, with Löwdin's projections of the states", "program": "our DFT code", "known_error": "In our tests on 61 crystals, our DFT code and VASP agreed within 0.05 eV on a centre and 1 point on a share nine times in ten, but another choice of orbitals often changes a share by 10 to 60% of itself, and typically moves a centre by 0.1 eV, or by 0.3 for an early metal's d and 0.7 for a metal's p."}, "notes": ["Our DFT code projects the states on free atoms' orbitals, made orthogonal by Löwdin's method, and our own script averages over energy, so counts and shares are approximate.", "A shell's centre is the mean energy of the middle 80% of its filled states, over all its element's atoms, and its marks are the means around their 10% and 90% points. Its count includes its share of the bonds, so a formally empty shell has one too.", "Energies are from the Fermi level, and states are counted down to −17 eV. A shell may have gaps between its marks, so its centre is a mean and needn't be a level. Weight in a distant band can pull a mark far out, and the centre too.", "Densities of states are of both spins, and are converged to about 5%, except beside narrow peaks and in dips. Those at the Fermi level are averaged over about 0.1 eV, so beside a steep edge they take in its tail.", "The rest of the states lies in shells that aren't named, such as most elements' outer s, or in no orbital, as between the atoms. Most metals' empty p shells aren't projected on, so their neighbours' counts and shares take in part of that weight.", "The empty d shell of Sr is projected on for the shares, and not for the counts.", "The d shell of Sr is wide enough to take in part of the neighbours' states, so its weight at the Fermi level can be too high."], "structure": {"cell": {"a": 6.963, "b": 9.102, "c": 11.438, "alpha": 91.38, "beta": 101.1, "gamma": 106.98}, "sites": [["Sr", "2i", 0.2076, 0.2133, 0.4961], ["P", "2i", 0.0044, 0.3485, 0.9123], ["P", "2i", 0.0325, 0.8923, 0.1502], ["P", "2i", 0.0416, 0.4381, 0.3343], ["P", "2i", 0.0869, 0.7656, 0.7945], ["P", "2i", 0.1257, 0.9017, 0.3437], ["P", "2i", 0.2319, 0.5812, 0.2228], ["P", "2i", 0.2555, 0.4922, 0.6722], ["P", "2i", 0.2696, 0.8766, 0.667], ["P", "2i", 0.3216, 0.983, 0.086], ["P", "2i", 0.3039, 0.4584, 0.87], ["P", "2i", 0.3333, 0.6927, 0.9383], ["P", "2i", 0.366, 0.7934, 0.3471], ["P", "2i", 0.384, 0.23, 0.1303], ["P", "2i", 0.4458, 0.0907, 0.7794], ["P", "2i", 0.4787, 0.7163, 0.6717]], "relaxed_in": "r²SCAN+rVV10", "starting_structure": "a guess, made by putting other elements into another crystal's structure, and relaxing or resizing it with learned potentials"}, "values": {"filled_shells": {"P 3p": {"electrons_per_atom": 3.4, "centre_eV": -5.27, "lower_mark_eV": -11.3, "upper_mark_eV": -2.3}}, "states_at_the_fermi_level_per_eV_per_atom": 0.3, "mean_states_per_eV_per_atom_in_ranges_from_the_fermi_level": {"−1.5 to 0 eV": 0.042, "−0.3 to 0 eV": 0.16, "0 to 0.3 eV": 0.32, "0 to 1.5 eV": 0.5}, "shares_at_the_fermi_level_percent": {"P 3p": 69, "Sr 4d": 7, "the rest": 25}, "states_at_the_fermi_level_per_eV_per_atom_of_its_element": {"Sr 4d": 0.33, "P 3p": 0.22}}, "ground_state": {"method": "r²SCAN+rVV10", "program": "our DFT code", "energy_above_hull_meV_per_atom": 38, "magnetic_order": "none"}, "notes_on_the_results": {"notes": ["Within 1.5 eV of the Fermi level the density of states, per eV and atom and averaged over about 0.1 eV, is highest (0.73) at the upper end of that range. Unaveraged, it is under 0.002, as in a gap or a very light band, from about −1.54 to −0.69 eV.", "The remaining notes are on the crystal's structure and ground state.", "The ground state's Fermi level lies about 0.7 eV above a gap of about 0.8 eV, with 2 electrons between them for every 32 atoms."]}, "run_times": {"this_property": ["Our DFT code, r²SCAN+rVV10 single point with density of states, 2 runs (32 atoms, 96 k-points, 480-point k-mesh for the density of states): 2.7 to 3.2 min each on 16 vCPUs (AMD EPYC).", "Of these, the runs added for the analysis of the shells (methods run: r²SCAN+rVV10) used 52 vCPU-minutes.", "Of these, the runs added for the analysis of the Fermi level (methods run: r²SCAN+rVV10) used 44 vCPU-minutes.", "A calculation may also rest on runs that weren't added for it."]}}